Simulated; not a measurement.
{"formula": "NaGdPo2", "space_group": "R-3m", "property": "band gap", "method": {"name": "HSE06, without phonons or spin–orbit coupling, but for the values that name the coupling", "program": "dft", "known_error": "We have no test against measurement on compounds of Po or At, and in our tests on 56 of Tl, Pb or Bi, HSE06 without spin–orbit coupling missed the measured gap by 0.5 eV on average, and was usually too wide."}, "notes": ["Whether the gap is direct is judged in the zone of the magnetic cell, which is twice as large as the crystal's primitive cell and folds its bands.", "That is with the moments along c, and is only an estimate, since a magnet's band edges may be other states in the two methods.", "The remaining notes are on the crystal's structure and ground state.", "Nearly all the compounds of Po from which the hull is built are copies of like elements' compounds, so a missing competing phase is likelier than usual.", "r²SCAN+rVV10 can choose the wrong magnetic order, or give one to a crystal that really has none."], "structure": {"cell": {"a": 4.53, "c": 22.839}, "sites": [["Na", "3a", 0, 0, 0], ["Gd", "3b", 0, 0, 0.5], ["Po", "6c", 0, 0, 0.2467]], "relaxed_in": "r²SCAN+rVV10", "starting_structure": "a guess, made by putting other elements into another crystal's structure, with its cell estimated from like compounds, by learned potentials and a fit to DFT's volumes"}, "values": {"band_gap_eV": 1.51, "gap_type": "indirect", "least_direct_gap_eV": 1.68, "band_gap_with_spin_orbit_eV": 0.82}, "ground_state": {"method": "r²SCAN+rVV10", "program": "dft", "energy_above_hull_meV_per_atom": 0, "band_gap_eV": 1.28, "band_gap_with_spin_orbit_eV": 0.59, "magnetic_order": "antiferromagnetic"}, "notes_on_the_results": {"notes": ["The gap with spin–orbit coupling is HSE06's, less the 0.69 eV that the coupling takes from the gap in r²SCAN+rVV10 on this structure."]}, "run_times": {"this_property": ["HSE06 single point with band energies (8 atoms, 30 k-points, bands at 4 k-points, spin-polarised): 71 s on 16 vCPUs (Intel Xeon).", "PBEsol+U single point (8 atoms, 12 k-points, spin-polarised): 5 s on 4 vCPUs (AMD EPYC).", "HSE06 single point (8 atoms, 30 k-points, spin-polarised): 20 s on 16 vCPUs (AMD EPYC).", "Together these used 25 vCPU-minutes."]}}